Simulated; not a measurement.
{"film": "amorphous In–Ga–Zn oxide (In:Ga:Zn = 2:1:3)", "defect": "an added N₂ molecule", "method": "Plane-wave PAW DFT in our DFT code, at the one k-point (¼, ¼, ¼) and at the film's own fixed lattice. r²SCAN found the structures, with the middle of a smooth cutoff at 330 eV in the searches and then at 540 eV. HSE06, DD-PBE0 and HISS are single points at those structures, at 510 eV. DD-PBE0 has 1/ε∞ = 0.26 of exact exchange, by the film's calculated ε∞, and HISS is a double range-separated hybrid. An even number of electrons was relaxed without spin, and then tested for a lower magnetic state in r²SCAN, but not in the hybrids. \"HSE06, relaxed\" is no single point, but has each structure converged again in HSE06. At each charge DFT relaxed starting structures about the site. Where a first round of those gave a form of the wanted sort, with an even number of electrons, a learned potential proposed more. The lowest form of that sort was taken, which needn't be the lowest in the cell. Where hops were searched, it then settled, step by step, into any lower minimum that it reaches with its charge kept, either over less than 0.2 eV or, if that minimum is no hop away, by a way no higher than its lowest hop. The film wasn't annealed about it. Only whole, neutral N₂ was searched. The first starts lay within about 3.5 Å of the chosen O, and were followed wherever they relaxed to. No dispersion correction was added, which would lower a molecule's energy in the film. Its turning and rattling are treated as harmonic vibrations, which is crude in a wide void. A hop moves the defect by over 1.5 Å, or changes which anions are bonded to each other. It keeps its charge all the way, and in r²SCAN has a barrier back of at least 0.15 eV. Ways on which the charge leaves for a band weren't aimed at, and don't count. A hop may only cross the void that it's in, and leaving that can take several times as much, so the lowest doesn't show how mobile it is. It starts beside its cell's widest void, so the barriers to leaving that are probably higher than those between narrower places. A hop's barrier is r²SCAN's highest saddle over the start, with no zero-point energy or correction for images. Where it has several, those within 0.1 eV of that one were tested too, and some lower ones, as where its prefactor is large. Its rate adds the waiting time over any of them that lengthens the wait by a quarter or more in some method. An untested one may still be the slowest. A rate is along that one way, and counts no time in any minimum but the start. A hop's end may fall further. A single hop may be undone, so these aren't the activation energies of diffusion. Rates are from harmonic transition-state theory with quantum modes and no thermal expansion, times Skodje and Truhlar's tunnelling factor for a parabolic barrier. A prefactor is one saddle's rate divided by exp(−barrier/kT), so it includes the zero-point energy, which the barrier leaves out. Every method's rate has r²SCAN's prefactor, in which any other mode within 15 cm⁻¹ of zero counts as 15. A hop is a site's lowest of its sort in r²SCAN, even where the defect would sooner ionise. A site has no value where none of that sort was converged, and may have none where its search suggests a lower one, so those that have one needn't be typical. Nor has it one in a method in which the hop is shallow, with a filled level at its start or a counted saddle over the conduction edge or within 0.3 eV of it. Of a site's hops that end with the same sort of bonds among anions, only the lowest counts, and none does where a lower way was left unjoined. Two sites that lead to one form and hop count once. Each quantity is over the sites that have it in all the methods shown, if there are at least four, and a method that lacks over a fifth of its sites isn't shown. Any groups are by the metals about the defect's anion at the start.", "film's_making": "The film is modelled by 7 cubic, periodic and stoichiometric cells of 162 atoms, with no surface and no hydrogen of their own. A learned potential cooled each from a melt, at 10 K/ps from 1,900 to 700 K, at no pressure. 3 more of this film's cells were dropped for beginning to crystallise. r²SCAN relaxed the cells to zero pressure, though a cube keeps a shear stress of about 1 GPa, and aged them: it put a vacancy (neutral, and +2) or a proton at each O, or a hydride beside each metal atom, relaxed, undid that and relaxed again, and kept any form that was over 0.04 eV lower with no O–O or metal–metal bond. A wider search can still find lower ones. A sputtered or ALD film isn't made so, and its structure may differ.", "known_errors": {"hops": "At 14 sites of seven such defects in two compositions, r²SCAN's search was repeated with about twice the starts and paths. Two, of F and Cl in an O's place, found lower starts and hadn't ended. Of the others' 14 lowest barriers, eight stayed within 0.05 eV, and six fell, by 3 to 23%, so a lower hop is often missed. Converged again in cells four times as large, in r²SCAN at the lower cutoff, 13 barriers moved by 0.06 eV (root mean square; 4% of their mean), and one of them by about 20%. Another, which moves 26 atoms, didn't converge there. At the same structures, 94 r²SCAN barriers, none of them O₂'s, differed in VASP by 0.05 eV (root mean square; 4% of their mean), and the oxide ion's by 9%. Against the RPA at the same structures, 131 barriers of F, Cl, N₂ and the oxide ion differed by 8% in r²SCAN, 4% in HSE06, 5% in DD-PBE0 and 14% in HISS (root mean squares, over their mean of 1.3 eV). These defects' prefactors weren't tested, and nor was the harmonic approximation."}, "lab_check": {"hops": "We know of no measured barrier or rate that is surely this defect's, so these values are unchecked."}, "density_g/cm³": 6.06, "sites": "7 in 7 cells, each an O that was chosen beside its cell's widest void", "sites_at_which_a_hop_was_found,_by_charge": {"0": 7}, "the barrier of the lowest hop found at charge 0 (N₂ moves to another place), in eV": {"sites": 7, "mean": {"r²SCAN": 1.7, "HSE06": 1.73, "DD-PBE0": 1.73, "HISS": 1.75}, "standard_deviation": {"r²SCAN": 0.54, "HSE06": 0.58, "DD-PBE0": 0.58, "HISS": 0.59}, "least": {"r²SCAN": 1.16, "HSE06": 1.15, "DD-PBE0": 1.15, "HISS": 1.08}, "most": {"r²SCAN": 2.8, "HSE06": 2.87, "DD-PBE0": 2.86, "HISS": 2.85}}, "log10 of the rate per second of the lowest hop found at charge 0 (N₂ moves to another place), at 100 °C": {"sites": 7, "mean": {"r²SCAN": -10.5, "HSE06": -11.0, "DD-PBE0": -11.0, "HISS": -11.2}, "standard_deviation": {"r²SCAN": 7.8, "HSE06": 8.1, "DD-PBE0": 8.1, "HISS": 8.2}}, "log10 of the rate per second of the lowest hop found at charge 0 (N₂ moves to another place), at 250 °C": {"sites": 7, "mean": {"r²SCAN": -3.9, "HSE06": -4.2, "DD-PBE0": -4.2, "HISS": -4.3}, "standard_deviation": {"r²SCAN": 5.7, "HSE06": 5.9, "DD-PBE0": 5.9, "HISS": 5.9}}, "log10 of the rate per second of the lowest hop found at charge 0 (N₂ moves to another place), at 400 °C": {"sites": 7, "mean": {"r²SCAN": -0.2, "HSE06": -0.4, "DD-PBE0": -0.4, "HISS": -0.6}, "standard_deviation": {"r²SCAN": 4.5, "HSE06": 4.7, "DD-PBE0": 4.6, "HISS": 4.7}}}